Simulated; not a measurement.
{"material": "C2/c Nb₂O₅(111) on P4₁2₁2 TeO₂(110)", "family": "junctions of semiconductors and insulators", "design": {"substrate": "TeO2", "film": "Nb2O5", "fit": 1}, "method": "One abrupt interface between two stoichiometric slabs in vacuum, at 0 K, with the film strained to the substrate. Indices are on the axes of each space group's standard setting. Each crystal was relaxed beforehand in r²SCAN+rVV10 in VASP. The learned potential PET-MAD ranked its faces and endings, and with D3 chose the arrangement, and but for magnetic metals and some other magnets set the film's thinning and inner displacements and each slab's far face, which DFT holds as they are. r²SCAN+rVV10 in our DFT code (PAW, 480 eV, dipole correction) relaxed up to 6 Å on each side of the interface, and the same atoms of each slab alone, for up to three pairs of endings. The values are those of the pair with the highest work of separation less the cost of its two cuts, which is the potential's less what the bare slabs gain in DFT. Band edges are those of the unstrained bulk crystals in HSE06, plus any spin–orbit shift from r²SCAN in VASP, lined up by the atoms' potentials in each slab's middle, and followed to the interface along any field there.", "check_against_measurements": {"summary": "The valence offsets were compared with published measurements on 103 pairs, whatever face was measured, and the conduction offsets on 40, many of them derived from measured gaps. They were 0.91 and 0.93 eV off (root mean square). Half of the valence offsets were within 0.38 eV, but 19 missed by over 1 eV, and the worst by 3.9 eV. Sorted afterwards, those with a face that is said to be made neutral by a partly filled plane, or with a warning of a field, did no better than predicting no change, and those with a gap of over 6 eV were about 1.2 eV off. The work and the dipole are unchecked. About a fifth of the library was added after this comparison: most of its magnets, ordered alloys and semimetals, every crystal of over 24 atoms, and those with Pr, Nd or a noble gas.", "properties": {"valence offset": {"bar": "missed, with a mean error in a change of 0.92 eV, against a bar of 0.35 and 1.76 for predicting no change", "least_change_taken_as_resolved": "0.95 eV"}, "conduction offset": {"bar": "missed, with a mean error in a change of 0.70 eV, against a bar of 0.35 and 1.42 for predicting no change", "least_change_taken_as_resolved": "0.95 eV"}}}, "known_limit": "Our DFT code often warns that a k-mesh, which is shifted off Γ, lacks the crystal's symmetry. For 107 bulk crystals with that warning, the HSE06 gaps were within 0.1 eV of VASP's. Its effect on the slabs is untested.", "warnings": ["Nothing tests how far the two crystals would react in time, or whether this interface could be grown. Other faces, endings or oxygen contents can give very different values."], "caution": "Some of these results are doubtful; see the notes after them.", "substrate": {"formula": "TeO2", "space_group": "P4_12_12", "lattice_lengths_A": [4.776, 4.776, 7.6], "face": "(110)", "cells_in_the_ending": 1, "outer_planes_before_relaxing": "O, Te₂ at 0.5 Å, O at 0.8 Å, O₂ at 1.7 Å (the cut goes through a plane of TeO₂, and leaves it partly filled, with O)", "on_the_relaxed_bare_face": "each element's outermost atom lies at a depth of 0.0 Å for O and 0.8 Å for Te", "hse06_gap_eV": 4.13, "r2scan_rvv10_gap_without_spin_orbit_coupling_eV": 3.46, "spin_orbit_coupling_included": true, "bare_ionisation_energy_eV": 6.51, "bare_electron_affinity_eV": 2.38}, "film": {"formula": "Nb2O5", "space_group": "C2/c", "lattice_lengths_A": [12.77, 4.868, 5.545], "face": "(111)", "cells_in_the_ending": 1, "outer_planes_before_relaxing": "O₂, O₂ at 0.7 Å, Nb₂ at 0.9 Å, O₂ at 1.3 Å", "on_the_relaxed_bare_face": "each element's outermost atom lies at a depth of 0.0 Å for O and 1.0 Å for Nb", "note": "The lattice lengths are the unstrained crystal's, and the bare levels the strained film's.", "hse06_gap_eV": 4.11, "r2scan_rvv10_gap_without_spin_orbit_coupling_eV": 3.09, "spin_orbit_coupling_included": true, "bare_ionisation_energy_eV": 8.56, "bare_electron_affinity_eV": 4.46}, "fit": "1 cell of Nb₂O₅(111) on 1 of TeO₂(110), with [1-10] along [1-10], in 51.3 Å² and 156 atoms; the film is strained by +4.4% and −2.4% in the plane and −0.8% along its normal", "values": {"valence_offset_eV": -1.22, "conduction_offset_eV": -1.24, "work_of_separation_J_per_m2": 0.78, "shortest_distance_across_A": 1.97, "interface_dipole_eV": 0.83, "alignment": "staggered (type II), with the lower conduction edge in Nb₂O₅ and the higher valence edge in TeO₂"}, "standard_errors": {"work_of_separation_J_per_m2": 0.06, "valence_offset_eV": 0.05, "conduction_offset_eV": 0.05, "interface_dipole_eV": 0.27}, "definitions": {"valence_offset_eV": "The film's valence edge less the substrate's.", "conduction_offset_eV": "The film's conduction edge less the substrate's.", "work_of_separation_J_per_m2": "The energy to part the interface into two relaxed slabs, with the film still strained.", "shortest_distance_across_A": "The shortest distance between an atom of the substrate and one of the film.", "interface_dipole_eV": "How far joining raises the film's levels against the substrate's, from where a common vacuum level puts them.", "standard_errors": "Rough allowances for tied endings, a field in a slab, charge in r²SCAN's bands or a semimetal's gap on the k-mesh. They aren't statistical, and leave out the method's own error."}, "search": ["the learned potential PET-MAD, with D3's dispersion, relaxed 64 placings of 2 pairs of endings, and has a work of separation of 0.81 J/m² for this one", "TeO₂ ends, before relaxing and in one cell of its face, in O, Te₂ at 0.5 Å, O at 0.8 Å, O₂ at 1.7 Å (the cut goes through a plane of TeO₂, and leaves it partly filled, with O)", "Nb₂O₅ ends, before relaxing and in one cell of its face, in O₂, O₂ at 0.7 Å, Nb₂ at 0.9 Å, O₂ at 1.3 Å"], "other_endings": ["in the same DFT with TeO₂ ending in Te₂, O₂ at 0.4 Å, O₂ at 1.3 Å, O₂ at 2.0 Å (the cut goes through a plane of Te₄, and leaves it partly filled, with Te₂), which ranks 0.05 J/m² behind: valence offset −1.12 eV, conduction offset −1.14 eV, dipole +1.37 eV and work of separation 0.66 J/m², with a bare ionisation energy of 6.07 eV for TeO₂ and Nb–O nearest across (its joined cell's furthest atom, of O, moved 1.39 Å; less sure, for a rearranged joined cell, a rearranged bare slab and the start of a reaction or of mixing)", "another pair of endings ties with the first, in this ranking or in the potential's alone, so its values could have come first"], "bonding": "shortest distance across 1.97 Å (Nb–O, the film's atom first); contacts within 1.17 times their covalent radii and 0.7 Å of both atoms' shortest: Nb–O 1.9 per nm² at 1.97 Å, O–Te 1.9 per nm² at 2.26 Å", "structure": {"cell_A": [[6.754, 0.0, 0.0], [0.0, 7.6, 0.0], [0.0, 0.0, 56.0]], "symbols": "O Te Te O O O O O O O Te Te Te Te O O O O O O O O Te Te Te Te O O O O O O O O Te Te Te Te O O O O O O O O Te Te Te Te O O O O O O O O Te Te Te Te O O O O O O O Te Te O O O O O Nb Nb O O Nb Nb O O O O O O O O Nb Nb O O Nb Nb O O O O O O O O Nb Nb O O Nb Nb O O O O O O O O Nb Nb O O Nb Nb O O O O O O O O Nb Nb O O Nb Nb O O O O O O O O Nb Nb O O Nb Nb O O O O", "substrate_atoms": 72, "positions_from_the_learned_potential_A": [[5.14, 2.94, 7.04], [3.64, 2.23, 7.74], [6.25, 7.58, 7.84], [4.35, 0.4, 8.04], [0.32, 1.21, 8.96], [6.2, 6.06, 8.91], [2.92, 5.31, 9.75], [3.8, 2.48, 9.64], [1.27, 3.25, 10.52], [5.36, 4.21, 10.77], [3.27, 3.94, 10.89], [0.09, 1.89, 11.03], [6.54, 5.65, 10.99], [3.31, 7.56, 11.16], [5.35, 7.08, 11.39], [1.26, 0.44, 11.47], [3.74, 1.36, 12.38], [2.92, 6.15, 12.38], [6.38, 5.25, 13.09], [0.41, 2.4, 13.05], [4.71, 3.31, 14.01], [2.04, 4.29, 14.01], [0.0, 3.8, 14.26], [3.53, 1.9, 14.41], [3.22, 5.7, 14.41], [0.0, 0.0, 14.57], [2.04, 7.11, 14.82], [4.71, 0.49, 14.82], [0.41, 1.41, 15.75], [6.35, 6.19, 15.75], [2.97, 5.21, 16.45], [3.78, 2.39, 16.45], [1.34, 3.31, 17.38], [5.42, 4.29, 17.38], [3.38, 3.8, 17.64], [0.15, 1.9, 17.79], [6.6, 5.7, 17.79], [3.38, 0.0, 17.94], [5.42, 7.11, 18.2], [1.34, 0.49, 18.2], [3.78, 1.41, 19.13], [2.97, 6.19, 19.13], [6.35, 5.21, 19.83], [0.41, 2.39, 19.83], [4.71, 3.31, 20.76], [2.04, 4.29, 20.76], [0.0, 3.8, 21.01], [3.53, 1.9, 21.17], [3.22, 5.7, 21.17], [0.0, 0.0, 21.32], [2.04, 7.11, 21.57], [4.71, 0.49, 21.57], [0.38, 1.44, 22.48], [6.32, 6.2, 22.53], [3.06, 5.16, 23.19], [3.88, 2.36, 23.17], [1.43, 3.28, 24.13], [5.53, 4.25, 24.25], [3.45, 3.74, 24.41], [0.22, 1.89, 24.61], [6.71, 5.72, 24.56], [3.49, 0.14, 24.75], [5.51, 7.06, 25.13], [1.42, 0.45, 24.84], [3.86, 1.61, 25.78], [2.96, 6.35, 26.04], [6.67, 5.19, 26.63], [0.55, 2.37, 26.62], [2.46, 4.21, 27.55], [0.55, 3.86, 27.78], [3.81, 5.62, 27.65], [3.23, 7.17, 28.6], [1.08, 4.0, 48.96], [5.58, 2.73, 48.42], [6.0, 6.13, 48.14], [2.96, 5.95, 47.98], [1.06, 5.53, 47.95], [0.87, 2.24, 47.94], [1.13, 0.64, 48.61], [4.35, 0.58, 47.24], [4.5, 6.42, 46.97], [4.57, 2.56, 46.91], [2.7, 2.67, 47.28], [6.62, 1.9, 46.38], [0.88, 4.84, 46.31], [5.03, 4.33, 46.11], [5.97, 6.87, 45.42], [3.36, 6.26, 45.29], [4.51, 1.72, 44.89], [1.63, 1.01, 44.56], [6.48, 0.91, 44.58], [6.36, 4.77, 44.56], [6.66, 3.09, 44.11], [2.76, 3.72, 44.04], [3.02, 2.0, 43.63], [2.95, 5.82, 43.58], [1.06, 5.73, 43.68], [4.91, 5.08, 43.3], [6.06, 0.5, 42.88], [3.48, 7.5, 42.75], [4.37, 2.46, 42.12], [1.8, 1.87, 41.99], [2.94, 4.88, 41.57], [0.03, 4.24, 41.29], [4.88, 4.15, 41.32], [4.86, 0.37, 41.24], [5.1, 6.26, 40.85], [1.2, 6.93, 40.74], [1.43, 5.21, 40.35], [1.42, 1.43, 40.27], [6.27, 1.34, 40.31], [3.36, 0.7, 40.02], [4.51, 3.72, 39.6], [1.93, 3.12, 39.47], [2.82, 5.69, 38.84], [0.25, 5.09, 38.71], [1.39, 0.51, 38.29], [5.23, 7.46, 38.01], [3.33, 7.37, 38.04], [3.31, 3.6, 37.96], [3.55, 1.88, 37.57], [6.4, 2.55, 37.46], [6.64, 0.83, 37.07], [6.62, 4.66, 37.0], [4.72, 4.57, 37.03], [1.81, 3.92, 36.74], [2.96, 6.94, 36.32], [0.38, 6.34, 36.19], [1.27, 1.31, 35.56], [5.45, 0.71, 35.43], [6.59, 3.73, 35.02], [3.68, 3.05, 34.73], [1.79, 2.98, 34.74], [1.75, 6.8, 34.67], [1.98, 5.07, 34.29], [4.84, 5.74, 34.17], [5.11, 4.02, 33.83], [5.09, 0.24, 33.75], [3.17, 0.14, 33.71], [0.22, 7.12, 33.46], [1.36, 2.53, 33.02], [5.52, 1.92, 32.88], [6.38, 4.47, 32.22], [3.74, 3.9, 32.25], [4.95, 6.86, 31.65], [2.02, 6.25, 31.46], [0.07, 6.16, 31.31], [0.16, 2.38, 31.36], [0.34, 0.65, 30.94], [3.28, 1.26, 30.71], [3.41, 7.05, 30.57], [3.56, 3.29, 30.61], [1.59, 3.21, 30.35], [5.41, 2.81, 30.21], [6.67, 5.73, 29.63], [3.76, 5.01, 29.72]], "relaxed_positions_A": [[5.14, 2.94, 7.04], [3.64, 2.23, 7.74], [6.25, 7.58, 7.84], [4.35, 0.4, 8.04], [0.32, 1.21, 8.96], [6.2, 6.06, 8.91], [2.92, 5.31, 9.75], [3.8, 2.48, 9.64], [1.27, 3.25, 10.52], [5.36, 4.21, 10.77], [3.27, 3.94, 10.89], [0.09, 1.89, 11.03], [6.54, 5.65, 10.99], [3.31, 7.56, 11.16], [5.35, 7.08, 11.39], [1.26, 0.44, 11.47], [3.74, 1.36, 12.38], [2.92, 6.15, 12.38], [6.38, 5.25, 13.09], [0.41, 2.4, 13.05], [4.71, 3.31, 14.01], [2.04, 4.29, 14.01], [0.0, 3.8, 14.26], [3.53, 1.9, 14.41], [3.22, 5.7, 14.41], [0.0, 0.0, 14.57], [2.04, 7.11, 14.82], [4.71, 0.49, 14.82], [0.41, 1.41, 15.75], [6.35, 6.19, 15.75], [2.97, 5.21, 16.45], [3.78, 2.39, 16.45], [1.34, 3.31, 17.38], [5.42, 4.29, 17.38], [3.38, 3.8, 17.64], [0.15, 1.9, 17.79], [6.6, 5.7, 17.79], [3.38, 0.0, 17.94], [5.42, 7.11, 18.2], [1.34, 0.49, 18.2], [3.78, 1.41, 19.13], [2.97, 6.19, 19.13], [6.35, 5.21, 19.83], [0.41, 2.39, 19.83], [4.71, 3.31, 20.76], [2.04, 4.29, 20.76], [0.0, 3.8, 21.01], [3.53, 1.9, 21.17], [3.22, 5.7, 21.17], [0.0, 0.0, 21.32], [2.04, 7.11, 21.57], [4.71, 0.49, 21.57], [0.38, 1.44, 22.49], [6.33, 6.21, 22.55], [3.04, 5.17, 23.2], [3.88, 2.37, 23.18], [1.43, 3.28, 24.13], [5.52, 4.25, 24.22], [3.45, 3.74, 24.39], [0.23, 1.88, 24.58], [6.68, 5.72, 24.54], [3.49, 0.16, 24.73], [5.48, 7.03, 25.15], [1.42, 0.44, 24.82], [3.85, 1.58, 25.81], [2.94, 6.38, 26.05], [6.63, 5.12, 26.63], [0.59, 2.35, 26.61], [2.44, 4.25, 27.61], [0.53, 3.81, 27.76], [3.78, 5.64, 27.61], [3.22, 7.13, 28.64], [1.08, 3.98, 49.01], [5.59, 2.71, 48.47], [6.01, 6.11, 48.19], [2.97, 5.93, 48.03], [1.07, 5.51, 48.0], [0.88, 2.22, 47.99], [1.13, 0.62, 48.66], [4.35, 0.56, 47.29], [4.5, 6.4, 47.02], [4.57, 2.54, 46.97], [2.71, 2.65, 47.33], [6.62, 1.88, 46.43], [0.89, 4.82, 46.36], [5.03, 4.31, 46.16], [5.98, 6.85, 45.47], [3.36, 6.24, 45.34], [4.52, 1.7, 44.95], [1.64, 0.99, 44.61], [6.49, 0.89, 44.63], [6.36, 4.75, 44.61], [6.66, 3.07, 44.16], [2.76, 3.7, 44.09], [3.02, 1.98, 43.68], [2.96, 5.8, 43.63], [1.07, 5.71, 43.73], [4.92, 5.06, 43.35], [6.07, 0.48, 42.93], [3.49, 7.48, 42.8], [4.38, 2.44, 42.17], [1.8, 1.85, 42.05], [2.95, 4.86, 41.63], [0.04, 4.22, 41.34], [4.89, 4.13, 41.37], [4.87, 0.35, 41.29], [5.11, 6.24, 40.91], [1.2, 6.91, 40.79], [1.44, 5.19, 40.4], [1.42, 1.41, 40.33], [6.28, 1.32, 40.36], [3.37, 0.68, 40.07], [4.51, 3.7, 39.65], [1.94, 3.1, 39.52], [2.83, 5.67, 38.89], [0.25, 5.07, 38.77], [1.39, 0.49, 38.35], [5.24, 7.44, 38.06], [3.34, 7.35, 38.09], [3.32, 3.58, 38.02], [3.56, 1.86, 37.63], [6.41, 2.53, 37.51], [6.64, 0.81, 37.12], [6.62, 4.64, 37.05], [4.73, 4.55, 37.08], [1.82, 3.9, 36.79], [2.96, 6.92, 36.37], [0.39, 6.32, 36.24], [1.28, 1.29, 35.61], [5.45, 0.69, 35.49], [6.6, 3.71, 35.07], [3.7, 3.03, 34.78], [1.8, 2.96, 34.79], [1.76, 6.79, 34.71], [2.0, 5.06, 34.35], [4.84, 5.72, 34.21], [5.12, 4.0, 33.86], [5.1, 0.23, 33.79], [3.17, 0.13, 33.77], [0.23, 7.11, 33.53], [1.37, 2.52, 33.08], [5.54, 1.9, 32.95], [6.39, 4.45, 32.27], [3.75, 3.86, 32.3], [4.97, 6.85, 31.72], [2.04, 6.25, 31.52], [0.09, 6.14, 31.36], [0.17, 2.38, 31.4], [0.36, 0.63, 31.01], [3.31, 1.23, 30.71], [3.44, 7.02, 30.6], [3.58, 3.3, 30.64], [1.6, 3.19, 30.42], [5.43, 2.78, 30.27], [6.67, 5.74, 29.69], [3.81, 5.0, 29.78]], "largest_force_eV_per_A": 0.119}, "notes_on_the_results": {"warnings": ["TeO₂'s bare levels, and so the dipole, are those of its partly filled plane, and may be far from a real surface's. So may the line-up, where the crystals hardly bond.", "The joined cell has rearranged, moving an atom of O in TeO₂ by 1.2 Å, and another search could end elsewhere.", "Alone, the slab of Nb₂O₅ has rearranged, moving an atom of O by 1.5 Å. Its bare levels are that slab's, and the work is measured against it."]}, "run_times": ["structure search with the learned potential PET-MAD and D3 (156 atoms): 573 s on 16 vCPUs (Intel Xeon).", "r²SCAN+rVV10 potentials and edges of a bulk crystal in our DFT code, 2 runs (12 to 14 atoms): 5 to 8 s each on 16 vCPUs (AMD EPYC, Intel Xeon).", "HSE06 band edges of a bulk crystal in our DFT code, 2 runs (12 to 14 atoms): 10 to 19 s each on 16 vCPUs (AMD EPYC, Intel Xeon).", "r²SCAN+rVV10 relaxation of a slab in our DFT code, 5 runs (72 to 156 atoms): 49 to 534 s each on 16 vCPUs (AMD EPYC).", "r²SCAN+rVV10 single point of a slab in our DFT code, 5 runs (72 to 156 atoms): 46 to 262 s each on 16 vCPUs (AMD EPYC)."]}